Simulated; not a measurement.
{"series": "Adsorption of the compounds M(NMe2)4 on bare β-Ga₂O₃(010)", "what_changes": "the central atom M", "about": "These values are gathered from the members' own records, and the series may have further members that aren't given here. A pair of members is compared in the methods that have both. The methods disagree on it if two put it in opposite orders, each by more than any stated margin, and it's otherwise too close to tell if one is within that margin. Signs are counted likewise. A percentage is null where the mean size is within the margin. Agreement between methods doesn't show that they're right.", "quantities": [{"quantity": "adsorption energy, in eV", "methods_and_checks": ["Plane-wave PAW DFT, with one adsorbate in a periodic slab's cell. A learned potential proposed the poses, r²SCAN+rVV10 relaxed the best, and the other functionals took its lowest structure, which they relaxed again on metals and left as it was elsewhere, so another form may be lower in them. Each value is for the lowest structure found in which the adsorbate stays whole, counted from the clean slab and the free adsorbate, and is negative for binding. A member that reacted in every start, or in effect in its lowest structure, is missing. Reactions weren't searched for and no barrier was calculated, so a member with no remark on a lower product may be only metastable too. Members can also differ in their cell, as each one's coverage shows, and unlike surfaces in their slab's thickness and in how fully they're ended."], "members": [{"member": "Ti(NMe2)4", "note": "0.7 per nm²; Ti bonded to the surface's O at 2.03 Å, with 1 Ti–N bond much stretched, with 3 Ga–O bonds of the slab opened; counted from a metastable form of the clean slab; its class is unchecked against measurements; its own record has a doubt", "r²SCAN+rVV10": -4.92, "rev-vdW-DF2": -4.35, "RPBE-D3": -4.3, "HSE06-D3": -4.99, "ωB97M-V": -5.08}, {"member": "Zr(NMe2)4", "note": "0.7 per nm²; Zr bonded to the surface's O at 2.06 Å, with 1 Zr–N bond much stretched, with 1 Ga–O bond of the slab opened; counted from a metastable form of the clean slab; its class is unchecked against measurements; its own record has a doubt", "r²SCAN+rVV10": -5.76, "rev-vdW-DF2": -4.88, "RPBE-D3": -4.55, "HSE06-D3": -5.68, "ωB97M-V": -5.99}, {"member": "Sn(NMe2)4", "note": "0.7 per nm²; Sn bonded to the surface's O at 2.06 Å, with 1 Sn–N bond much stretched; counted from a metastable form of the clean slab; its class is unchecked against measurements; its own record has a doubt", "r²SCAN+rVV10": -4.91, "rev-vdW-DF2": -4.17, "RPBE-D3": -3.79, "HSE06-D3": -4.67, "ωB97M-V": -4.84}, {"member": "Hf(NMe2)4", "note": "0.7 per nm²; Hf bonded to the surface's O at 2.05 Å, with 1 Hf–N bond much stretched, with 1 Ga–O bond of the slab opened; counted from a metastable form of the clean slab; its class is unchecked against measurements; its own record has a doubt", "r²SCAN+rVV10": -5.63, "rev-vdW-DF2": -4.76, "RPBE-D3": -4.38, "HSE06-D3": -5.57, "ωB97M-V": -5.9}], "agreement": {"margin": 0.05, "all methods": {"on_each_member's_sign": {"agree": 4, "disagree": 0}, "on_each_pair's_order": {"agree": 5, "disagree": 0, "too_close_to_tell": 1}}, "rev-vdW-DF2 against r²SCAN+rVV10": {"on_each_member's_sign": {"agree": 4, "disagree": 0}, "on_each_pair's_order": {"agree": 5, "disagree": 0, "too_close_to_tell": 1}, "mean_difference": 0.765, "mean_absolute_difference_as_percent_of_the_mean_size": 14.4, "mean_absolute_difference_in_changes_between_members_as_percent_of_their_mean_size": 32.5}, "RPBE-D3 against r²SCAN+rVV10": {"on_each_member's_sign": {"agree": 4, "disagree": 0}, "on_each_pair's_order": {"agree": 5, "disagree": 0, "too_close_to_tell": 1}, "mean_difference": 1.05, "mean_absolute_difference_as_percent_of_the_mean_size": 19.8, "mean_absolute_difference_in_changes_between_members_as_percent_of_their_mean_size": 60.7}, "HSE06-D3 against r²SCAN+rVV10": {"on_each_member's_sign": {"agree": 4, "disagree": 0}, "on_each_pair's_order": {"agree": 5, "disagree": 0, "too_close_to_tell": 1}, "mean_difference": 0.0775, "mean_absolute_difference_as_percent_of_the_mean_size": 2.1, "mean_absolute_difference_in_changes_between_members_as_percent_of_their_mean_size": 29.1}, "ωB97M-V against r²SCAN+rVV10": {"on_each_member's_sign": {"agree": 4, "disagree": 0}, "on_each_pair's_order": {"agree": 5, "disagree": 0, "too_close_to_tell": 1}, "mean_difference": -0.148, "mean_absolute_difference_as_percent_of_the_mean_size": 3.4, "mean_absolute_difference_in_changes_between_members_as_percent_of_their_mean_size": 33.4}}}]}